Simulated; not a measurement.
{"property": "local vibrational modes of a defect", "host": "4H-SiC", "formula": "SiC", "defect": "O on a site of C paired with S on a site of C", "symbol": "O_C–S_C", "charge": "+2", "space_group_of_the_host": "P6_3mc", "series": ["Local modes of O on a site of C paired with another defect, in 4H-SiC", "Local modes of O_C–S_C in 4H-SiC, by charge", "Local modes of O_C–S_C(+2) across hosts"], "method": "Every value is calculated by DFT, and not measured, in the plane-wave PAW program VASP 6.6.1, and is in the meta-GGA r²SCAN unless it's under another method's name. The cell has 96 sites, on the lattice of r²SCAN in our DFT code, with one mean-value k-point, a cutoff of 500 eV and the PAW files C_GW_new, O_GW_new, S_GW and Si. Its charge has a uniform background, and its forces no correction for that. Each run began with a rough one in PBEsol, from neutral atoms, whose mismatch in charge can set off a BRMIX warning there. The form and spin that it starts from were the lowest at this charge in HSE06, in a search of many sites, shapes and spins in our DFT code, on an earlier build, in which this charge is stable for some Fermi levels. That leaves out states whose carrier spreads into the host's bands. Such a search misses a lower form in about 4% of cases. r²SCAN relaxed that start, and moved the light atom (O#1) by ±0.02 Å along three axes. The other force constants began as the perfect supercell's in r²SCAN, with guessed springs for new bonds. Those that a local mode needs were then calculated, by further moves along it, until at least 95% of it lay along calculated moves. That analysis is by our own code. To compare methods, the screened hybrid HSE06 and the GGAs PBEsol and RPBE were each set to relax the defect in that cell, and to move it there along the highest of those modes, up to three (only the highest of a degenerate set), allowing for a small change in their shape. All keep that one lattice. Each method's own would change its values. There is no dispersion term, spin–orbit coupling, temperature or zero-point expansion of the lattice.", "lab_check": "For modes of heavier atoms, r²SCAN passed a check against 45 measured lines in semiconductors, with none in an oxide. It found no mode for one. Its harmonic values of the rest were 2.0% off on average and 9% at worst, and its changes between defects in one host were 8% off, with the right sign in 269 of the 270 that were over 3%. HSE06 was about 2% off, and PBEsol and RPBE 3 to 4% too low. Over both H and heavier atoms, 45 isotope shifts were 4.6% off. Most of the measured lines were read in abstracts, reviews and tables, and no mode in a gap of the host's bands was among them.", "known_error": "In 95 defects in oxides, nitrides and other crystals with wide gaps, a cell of about twice this size changed local modes by 0.5% on average and 2.6% at most, but for one that relaxed otherwise. A 2×2×2 k-mesh changed those of about 120 defects by 0.2% on average and 3% at most. Harder PAW files at 950 eV changed 115 defects' modes by 0.5% on average and 7% at most. Moving every atom changed three defects' by at most 0.2%. A mode near a band's edge can count as local in one cell and not in another, and one can be missed if it's weakly localised, above all in a gap, or if it lies mostly on a displaced neighbour. Under 1,000 cm⁻¹ HSE06's values, which come from its forces, are now and then rough. ", "definitions": "A local mode here lies outside the perfect crystal's phonon bands (over 1% above their top, or in a gap and 2.5% clear of them), and has at least 30% of its kinetic energy on the light atoms and their neighbours. The defect's other atoms may have modes of their own, which are given apart, and only where they were calculated and lie over 2% above the bands. The point group is that of the atoms within about 3 Å of the defect, to 0.05 Å. Modes that it makes degenerate are given as one, at their mean, since the cell's shape and its k-points can split them, and can lower the point group too. Wavenumbers are harmonic unless they're called anharmonic, and are for each element's commonest isotope. Whether a mode shows in infrared absorption or Raman scattering isn't calculated. A light atom's force constants and own wavenumbers are with every other atom held, along its three principal axes, and aren't lines of a spectrum. Its quartiles are those of the wavenumbers among which its kinetic energy along that axis is shared once all atoms move. Inside the host's bands these are rough, since they rest mostly on the perfect crystal's force constants, and are no sharp lines. A small v is a vacancy.", "structure_in_r²SCAN": {"shape": "One O lies 0.59 Å from a 4-fold site of C, with 3 Si at 1.75 to 1.97 Å. One S lies on a 4-fold site of C, with 4 Si at 2.18 to 2.44 Å and 1 O at 2.76 Å. Those two atoms are 2.76 Å apart. Of the host's other atoms, these have drawn together: Si–Si from 3.08 to 2.41 Å.", "point_group": "C1", "atoms_Å": {"O#1": "0.000 0.000 0.000", "Si#2": "1.170 -0.939 0.901", "Si#3": "-0.405 -0.031 -1.714", "Si#4": "-0.994 1.308 1.080", "S#5": "0.945 2.574 0.312"}, "largest_force_left_eV/Å": 0.009}, "electrons_in_r²SCAN": {"net_spin_μB": 0, "least_gap_within_one_spin_at_the_k_point_eV": 2.31, "energies_of_other_net_spins_above_it_unrelaxed_eV": {"2 μB": 2.24}}, "top_of_the_host's_phonon_bands_in_r²SCAN": "956 cm⁻¹, from the force constants of a perfect cell of 160 sites. Those lack the long-range field of the longest longitudinal optical waves, which may lie higher, or in a gap. Without that field a gap among the optical bands can also close, and a mode in it then isn't listed.", "local_modes": [{"r²SCAN_wavenumber_cm⁻¹": 665, "degeneracy": 1, "lies": "in the gap between the host's phonon bands, from 627 to 740 cm⁻¹", "shares_of_its_kinetic_energy": {"O#1": 0.58, "Si#2": 0.14, "Si#3": 0.09}, "moves_for_a_longest_of_1": {"O#1": "-0.51 0.32 -0.80", "Si#2": "0.28 -0.17 0.18", "Si#3": "0.05 -0.06 0.29"}, "changes_of_bonds_with_those_moves": {"O#1–Si#2": 1.29, "O#1–Si#3": -1.18}, "direction_of_O#1's_move": "37° from the c axis", "isotopes_in_r²SCAN": [{"change": "¹⁸O in place of ¹⁶O at O#1", "no_value": "It then mixes with other modes, or no longer counts as local."}], "by_method_cm⁻¹": {"r²SCAN": 665, "HSE06": 661, "PBEsol": 658, "RPBE": 656}, "methods'_range_as_%_of_their_mean": 1.4}], "light_atoms_in_r²SCAN": [{"atom": "O#1", "neighbours_Å": {"Si#2": 1.75, "Si#3": 1.761, "Si#4": 1.966}, "principal_axes": [{"axis": "-0.51 0.30 -0.80", "force_constant_eV/Å²": 22.5, "own_wavenumber_cm⁻¹": 619, "quartiles_cm⁻¹": [580, 660, 660]}, {"axis": "0.77 -0.25 -0.58", "force_constant_eV/Å²": 12.0, "own_wavenumber_cm⁻¹": 451, "quartiles_cm⁻¹": [360, 440, 500]}, {"axis": "0.38 0.92 0.11", "force_constant_eV/Å²": 6.78, "own_wavenumber_cm⁻¹": 340, "quartiles_cm⁻¹": [190, 310, 380]}]}], "bonds_by_method_Å": {"mean from O#1 to Si#2 and Si#3": {"r²SCAN": 1.755, "HSE06": 1.758, "PBEsol": 1.761, "RPBE": 1.764}}, "host_crystal": {"primitive_cell_Å": ["3.0779 0.0000 0.0000", "-1.5390 2.6655 0.0000", "0.0000 0.0000 10.0772"], "supercell_matrices": {"96 sites": [[4, 2, 0], [-2, 2, 0], [1, 2, 1]]}}, "run_times": ["r²SCAN relaxation, force constants and local modes, in VASP, in the small cell (96 atoms): 1,295 s on 16 vCPUs (AMD EPYC).", "HSE06 relaxation and displacements, in VASP, in the small cell (96 atoms): 992 s on 32 vCPUs (Intel Xeon).", "PBEsol relaxation and displacements, in VASP, in the small cell (96 atoms): 285 s on 16 vCPUs (AMD EPYC).", "RPBE relaxation and displacements, in VASP, in the small cell (96 atoms): 232 s on 16 vCPUs (AMD EPYC).", "r²SCAN single point at another spin, in VASP, in the small cell (96 atoms): 111 s on 16 vCPUs (AMD EPYC)."]}